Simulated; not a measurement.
{"formula": "Nb5Ru10ZnB4", "space_group": "P4/m", "property": "Bader charges", "method": {"name": "r²SCAN, with Bader's analysis of the density", "program": "our DFT code", "known_error": "In our tests on over 100 crystals, our DFT code's and VASP's mean charges of an element differed by 0.01 e in the median, and by about 0.3 e at most, in perchlorates, where our DFT code's match a calculation with all the electrons."}, "notes": ["Sites are numbered by element in the order of the structure's list, and are given only where an element's atoms differ by 0.05 e or more.", "A Bader charge is not an oxidation state: in a salt it's usually smaller, and in an alloy it also counts how the atoms share the space.", "Our own script averages the atoms' charges, and gives any maximum of the density on a bond between two like atoms of a non-metal or metalloid to those atoms.", "Electrons between the atoms, as in an electride, count as an atom's unless the density has a maximum there."], "values": {"mean_charges_e": {"Nb": 1.35, "Ru": -0.59, "Zn": 0.2, "B": -0.27}, "charges_of_unlike_sites_e": {"Nb1": 1.25, "Nb2": 1.38, "Ru1": -0.45, "Ru2": -0.72, "Ru3": -0.54}, "mean_basin_volumes_Å3": {"Nb": 12.7, "Ru": 15.7, "Zn": 11.1, "B": 7.2}}, "structure": {"cell": {"a": 9.301, "c": 3.009}, "sites": [["Nb", "1a", 0, 0, 0], ["Nb", "4j", 0.1797, 0.326, 0], ["Ru", "2f", 0, 0.5, 0.5], ["Ru", "4k", 0.0718, 0.7811, 0.5], ["Ru", "4k", 0.2852, 0.5712, 0.5], ["Zn", "1c", 0.5, 0.5, 0], ["B", "4j", 0.1304, 0.6164, 0]], "relaxed_in": "r²SCAN", "starting_structure": "a guess, made by putting other elements into another crystal's structure, and relaxing or resizing it with learned potentials"}, "ground_state": {"method": "r²SCAN", "program": "our DFT code", "energy_above_hull_meV_per_atom": 0, "magnetic_order": "none"}, "run_times": {"this_property": ["Our DFT code, r²SCAN single point with Bader charges (20 atoms, 352 k-points): 33 s on 16 vCPUs (AMD EPYC)."]}}